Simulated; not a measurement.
{"material": "Pm-3m Cu₃Au(111) on R3m InSe(0001)", "family": "metals on semiconductors and insulators", "design": {"substrate": "InSe R3m", "film": "Cu3Au", "fit": 1}, "method": "One abrupt interface between two stoichiometric slabs in vacuum, at 0 K, with the film strained to the substrate. Each crystal was relaxed beforehand in r²SCAN+rVV10 in VASP. The learned potential PET-MAD ranked its faces and endings, and with D3 chose the arrangement, and but for a ferromagnet set the film's thinning and inner displacements and each slab's far face, which DFT holds as they are. r²SCAN+rVV10 in our DFT code (PAW, 480 eV, dipole correction) relaxed up to 6 Å on each side of the interface, and the same atoms of each slab alone, for up to three pairs of endings. The values are those of the pair with the highest work of separation less what its two cuts cost in the potential. Band edges are those of the unstrained bulk crystals in HSE06, plus any spin–orbit shift from r²SCAN in VASP, lined up by the atoms' potentials in each slab's middle, and followed to the interface along any field there.", "check_against_measurements": {"summary": "The barriers were compared with published measurements on 249 pairs, whatever face was measured and with a pair's two barriers related by its measured gap, and were 0.45 eV off for electrons and 0.53 for holes (root mean square), with the largest misses on wide gaps. Their differences between two substrates under one metal beat predicting none, though for electrons only narrowly without the gaps of over 5 eV, but those between two metals on one substrate didn't: they were 0.44 eV off against 0.38, though 70% of those measured at 0.2 eV or more had the right sign. The works were compared with those of 62 pairs, mostly from liquid drops on ceramics or glass and then raised by 28% (the median by which the solid metals' calculated surface energies exceed their liquids' measured surface tensions), and were 0.76 J/m² too high on average, most of all on nitrides, SiC and diamond, and their differences were worse than predicting none (1.04 against 0.54 J/m²). The dipole is unchecked. Where two metals' barriers were calculated to differ by 0.65 eV or more, the measured difference was typically a third of that, so a ranking of metals is the calculation's, and may not hold in real contacts. The 25 electron barriers that were calculated at 0.6 eV or less, with 1.5 eV or more for holes, were 0.5 eV too low on average. About a fifth of the library was added after this comparison: most of its magnets, ordered alloys and semimetals, every crystal of over 24 atoms, and those with Pr, Nd or a noble gas. Eleven electron barriers with those metals, seven of them Cr's, were then 0.77 eV off, or 0.43 without Cr on BN, which was 2.2 eV too low. Three more were stopped unfinished.", "properties": {"electron barrier": {"bar": "missed, with an error in a change of substrate of 0.63 eV, against a bar of 0.40 and 1.31 for predicting no change", "least_change_taken_as_resolved": "0.65 eV"}, "hole barrier": {"bar": "missed, with an error in a change of substrate of 0.80 eV, against a bar of 0.40 and 1.71 for predicting no change", "least_change_taken_as_resolved": "0.8 eV"}}, "failed": {"a barrier's change between two metals on one substrate": "an error of 0.44 eV, against a bar of 0.40 and 0.38 for predicting no change", "work of separation": "an error in a change of 1.04 J/m², against a bar of 0.45 and 0.54 for predicting no change"}}, "known_limit": "Against measurements of liquid metals on crystals with a gap, this method's works of separation did worse than predicting no change. They are those of ideal, clean faces, and can be many times the measured ones, above all on diamond, SiC and nitrides. Our DFT code often warns that a k-mesh, which is shifted off Γ, lacks the crystal's symmetry. For 107 bulk crystals with that warning, the HSE06 gaps were within 0.1 eV of VASP's. Its effect on the slabs is untested.", "warnings": ["Nothing tests whether the two crystals would react, or whether this interface could be grown. Other faces, endings or oxygen contents can give very different values."], "caution": "Some of these results are doubtful; see the notes after them.", "substrate": {"formula": "InSe", "space_group": "R3m", "lattice_lengths_A": [4.022, 4.022, 25.297], "face": "(0001)", "cells_in_the_ending": 1, "outer_planes_before_relaxing": "Se, In at 1.3 Å", "hse06_gap_eV": 1.12, "spin_orbit_coupling_included": true, "bare_ionisation_energy_eV": 5.68, "bare_electron_affinity_eV": 4.55}, "film": {"formula": "Cu3Au", "space_group": "Pm-3m", "lattice_lengths_A": [3.726, 3.726, 3.726], "face": "(111)", "cells_in_the_ending": 1, "outer_planes_before_relaxing": "Cu₃Au, Cu₃Au at 2.2 Å", "bare_work_function_eV": 4.96}, "fit": "4 cells of Cu₃Au(111) on 7 of InSe(0001), with [01-1] along [41-50], in 98.1 Å² and 180 atoms; the film is strained by +1.0% and +1.0% in the plane and −0.6% along its normal", "values": {"electron_barrier_eV": -0.1, "hole_barrier_eV": 1.22, "work_of_separation_J_per_m2": 0.66, "shortest_distance_across_A": 2.58, "interface_dipole_eV": 0.5}, "standard_errors": {"electron_barrier_eV": 0.2, "hole_barrier_eV": 0.2}, "definitions": {"electron_barrier_eV": "The substrate's conduction edge less the Fermi level.", "hole_barrier_eV": "The Fermi level less the substrate's valence edge.", "work_of_separation_J_per_m2": "The energy to part the interface into two relaxed slabs, with the film still strained.", "shortest_distance_across_A": "The shortest distance between an atom of the substrate and one of the film.", "interface_dipole_eV": "How far joining raises the film's levels against the substrate's, from where a common vacuum level puts them.", "standard_errors": "Rough allowances for tied endings, a field in a slab or charge in r²SCAN's bands. They aren't statistical, and leave out the method's own error."}, "search": ["the learned potential PET-MAD, with D3's dispersion, relaxed 32 placings, and has a work of separation of 0.79 J/m² for this one", "InSe ends, before relaxing and in one cell of its face, in Se, In at 1.3 Å", "Cu₃Au ends, before relaxing and in one cell of its face, in Cu₃Au, Cu₃Au at 2.2 Å"], "other_endings": [], "bonding": "shortest distance across 2.58 Å (Cu–Se, the film's atom first); contacts within 1.17 times their covalent radii and 0.7 Å of both atoms' shortest: Cu–Se 6.1 per nm² at 2.58–2.69 Å, Au–Se 1.0 per nm² at 2.69 Å", "structure": {"cell_A": [[-2.011, 10.449, 0.0], [-8.044, -6.966, 0.0], [0.0, 0.0, 50.4]], "symbols": "Se In In Se Se In In Se Se In In Se Se In In Se Se In In Se Se In In Se Se In In Se Se In In Se Se In In Se Se In In Se Se In In Se Se In In Se Se In In Se Se In In Se Se In In Se Se In In Se Se In In Se Se In In Se Se In In Se Se In In Se Se In In Se Cu Cu Cu Au Cu Cu Cu Au Cu Cu Cu Au Cu Cu Cu Au Cu Cu Cu Au Cu Cu Cu Au Cu Cu Cu Au Cu Cu Cu Au Cu Cu Cu Au Cu Cu Cu Au Cu Cu Cu Au Cu Cu Cu Au Cu Cu Cu Au Cu Cu Cu Au Cu Cu Cu Au Cu Cu Cu Au Cu Cu Cu Au Cu Cu Cu Au Cu Cu Cu Au Cu Cu Cu Au Cu Cu Cu Au Cu Cu Cu Au Cu Cu Cu Au Cu Cu Cu Au", "substrate_atoms": 84, "positions_from_the_learned_potential_A": [[-4.02, 0.01, 7.51], [-6.03, -1.15, 8.78], [-6.03, -1.16, 11.58], [-4.02, 6.97, 12.85], [-6.03, -1.16, 15.95], [-4.02, -2.32, 17.22], [-4.02, -2.32, 20.01], [-6.03, -1.16, 21.28], [-4.02, -2.32, 24.38], [-6.04, -3.49, 25.63], [-7.95, -0.01, 28.4], [-4.0, -2.42, 29.79], [-6.03, 3.49, 7.51], [-8.04, 2.33, 8.78], [-8.04, 2.32, 11.58], [-4.02, 0.0, 12.85], [-8.04, 2.32, 15.95], [-6.03, 1.16, 17.22], [-6.03, 1.16, 20.01], [-8.04, 2.32, 21.28], [-6.03, 1.16, 24.38], [-8.04, -0.0, 25.62], [-0.02, 0.04, 28.42], [-6.04, 1.21, 29.86], [-2.01, 3.49, 7.51], [-4.02, 2.33, 8.78], [-4.02, 2.32, 11.58], [-0.0, 0.0, 12.85], [-4.02, 2.32, 15.95], [-2.01, 1.16, 17.22], [-2.01, 1.16, 20.01], [-4.02, 2.32, 21.28], [-2.01, 1.16, 24.38], [-4.03, -0.0, 25.66], [-6.0, 3.51, 28.49], [-2.04, 1.09, 29.84], [-4.02, 6.97, 7.51], [-6.03, 5.81, 8.78], [-6.03, 5.81, 11.58], [-2.01, 3.48, 12.85], [-6.03, 5.81, 15.95], [-4.02, 4.64, 17.22], [-4.02, 4.64, 20.01], [-6.03, 5.81, 21.28], [-4.02, 4.64, 24.38], [-6.04, 3.49, 25.66], [-6.02, -3.53, 28.43], [-3.92, 4.59, 29.82], [-6.03, -3.48, 7.51], [-8.04, -4.64, 8.78], [-8.04, -4.64, 11.58], [-6.03, 3.48, 12.85], [-8.04, -4.64, 15.95], [-8.04, 4.64, 17.22], [-8.04, 4.64, 20.01], [-8.04, -4.64, 21.28], [-8.04, 4.64, 24.38], [-0.0, 0.01, 25.62], [-1.93, 3.42, 28.48], [-8.09, 4.62, 29.83], [-8.04, 0.01, 7.51], [-2.01, 5.81, 8.78], [-2.01, 5.81, 11.58], [-6.03, -3.48, 12.85], [-2.01, 5.81, 15.95], [-8.04, -2.32, 17.22], [-8.04, -2.32, 20.01], [-2.01, 5.81, 21.28], [-8.04, -2.32, 24.38], [-2.01, 3.48, 25.65], [-4.04, 6.87, 28.41], [-7.96, -2.29, 29.8], [-8.04, -6.96, 7.51], [-2.01, -1.15, 8.78], [-2.01, -1.16, 11.58], [-8.04, 0.0, 12.85], [-2.01, -1.16, 15.95], [-2.01, 8.13, 17.22], [-2.01, 8.13, 20.01], [-2.01, -1.16, 21.28], [-2.01, 8.13, 24.38], [-4.03, 6.96, 25.62], [-4.07, -0.03, 28.5], [-2.0, 8.1, 29.56], [-7.54, -3.67, 42.78], [-6.93, 5.87, 42.78], [-5.45, -1.86, 42.78], [-4.97, 7.66, 42.89], [-3.48, 7.95, 40.71], [-3.95, -1.64, 40.72], [-5.46, 6.22, 40.72], [-5.97, -3.37, 40.71], [-4.46, -3.08, 38.6], [-6.98, -2.21, 38.6], [-6.48, -4.83, 38.6], [-0.94, 3.01, 38.6], [-7.46, -3.66, 36.47], [-6.98, 5.93, 36.47], [-5.48, -1.93, 36.47], [-4.96, 7.66, 36.48], [-3.41, 7.95, 34.37], [-3.97, -1.63, 34.38], [-5.47, 6.22, 34.36], [-5.97, -3.37, 34.3], [-4.38, -3.07, 32.21], [-7.03, -2.15, 32.22], [-6.5, -4.91, 32.23], [-5.97, 4.76, 32.26], [-4.53, 5.04, 42.78], [-1.91, 4.13, 42.78], [-2.43, 6.85, 42.78], [-7.98, -1.05, 42.89], [-6.49, -0.76, 40.71], [-8.98, 0.1, 40.72], [-8.48, -2.49, 40.72], [-2.95, 5.34, 40.71], [-1.45, 5.62, 38.6], [-3.96, 6.5, 38.6], [-3.46, 3.88, 38.6], [-5.97, 4.75, 38.6], [-4.48, 5.04, 36.47], [-1.95, 4.16, 36.49], [-2.45, 6.78, 36.48], [-7.98, -1.05, 36.47], [-6.5, -0.77, 34.35], [-8.99, 0.14, 34.35], [-8.48, -2.53, 34.38], [-2.95, 5.32, 34.38], [-1.36, 5.65, 32.34], [-3.98, 6.53, 32.33], [-3.47, 3.86, 32.23], [-0.94, 3.01, 32.26], [-8.55, 1.55, 42.78], [-5.93, 0.64, 42.78], [-6.45, 3.36, 42.78], [-3.96, 2.43, 42.89], [-2.47, 2.72, 40.71], [-4.96, 3.58, 40.72], [-4.46, 1.0, 40.72], [-6.98, 1.85, 40.71], [-5.47, 2.14, 38.6], [-7.99, 3.01, 38.6], [-7.48, 0.4, 38.6], [-1.95, 8.24, 38.6], [-8.49, 1.56, 36.48], [-5.97, 0.68, 36.47], [-6.47, 3.31, 36.48], [-3.96, 2.43, 36.47], [-2.47, 2.72, 34.34], [-4.96, 3.58, 34.34], [-4.46, 0.99, 34.35], [-6.97, 1.86, 34.37], [-5.42, 2.14, 32.25], [-8.03, 3.07, 32.31], [-7.46, 0.38, 32.28], [-4.95, -0.49, 32.27], [-3.52, -0.19, 42.78], [-2.91, 9.35, 42.78], [-1.43, 1.62, 42.78], [-8.99, 4.18, 42.89], [-7.5, 4.46, 40.71], [-7.97, -5.13, 40.72], [-9.48, 2.74, 40.72], [-1.95, 0.11, 40.71], [-0.44, 0.4, 38.6], [-2.96, 1.27, 38.6], [-2.45, -1.35, 38.6], [-4.97, -0.47, 38.6], [-3.47, -0.18, 36.49], [-2.95, 9.4, 36.49], [-1.44, 1.58, 36.48], [-8.99, 4.17, 36.47], [-7.46, 4.47, 34.38], [-7.97, -5.12, 34.36], [-9.5, 2.7, 34.34], [-1.96, 0.12, 34.39], [-0.42, 0.4, 32.31], [-2.96, 1.29, 32.24], [-2.46, -1.42, 32.35], [-1.94, 8.23, 32.18]], "relaxed_positions_A": [[-4.02, 0.01, 7.51], [-6.03, -1.15, 8.78], [-6.03, -1.16, 11.58], [-4.02, 6.97, 12.85], [-6.03, -1.16, 15.95], [-4.02, -2.32, 17.22], [-4.02, -2.32, 20.01], [-6.03, -1.16, 21.28], [-4.02, -2.32, 24.38], [-6.03, -3.48, 25.64], [-7.92, 0.01, 28.41], [-3.98, -2.37, 29.78], [-6.03, 3.49, 7.51], [-8.04, 2.33, 8.78], [-8.04, 2.32, 11.58], [-4.02, 0.0, 12.85], [-8.04, 2.32, 15.95], [-6.03, 1.16, 17.22], [-6.03, 1.16, 20.01], [-8.04, 2.32, 21.28], [-6.03, 1.16, 24.38], [-8.04, 0.0, 25.63], [0.0, 0.09, 28.41], [-6.02, 1.22, 29.84], [-2.01, 3.49, 7.51], [-4.02, 2.33, 8.78], [-4.02, 2.32, 11.58], [0.0, 0.0, 12.85], [-4.02, 2.32, 15.95], [-2.01, 1.16, 17.22], [-2.01, 1.16, 20.01], [-4.02, 2.32, 21.28], [-2.01, 1.16, 24.38], [-4.03, 0.0, 25.66], [-6.01, 3.53, 28.47], [-2.02, 1.14, 29.82], [-4.02, 6.97, 7.51], [-6.03, 5.81, 8.78], [-6.03, 5.81, 11.58], [-2.01, 3.48, 12.85], [-6.03, 5.81, 15.95], [-4.02, 4.64, 17.22], [-4.02, 4.64, 20.01], [-6.03, 5.81, 21.28], [-4.02, 4.64, 24.38], [-6.03, 3.49, 25.66], [-6.0, -3.49, 28.42], [-3.94, 4.63, 29.8], [-6.03, -3.48, 7.51], [-8.04, -4.64, 8.78], [-8.04, -4.64, 11.58], [-6.03, 3.48, 12.85], [-8.04, -4.64, 15.95], [-8.04, 4.64, 17.22], [-8.04, 4.64, 20.01], [-8.04, -4.64, 21.28], [-8.04, 4.64, 24.38], [-0.0, 0.01, 25.63], [-1.93, 3.47, 28.47], [-8.06, 4.67, 29.82], [-8.04, 0.01, 7.51], [-2.01, 5.81, 8.78], [-2.01, 5.81, 11.58], [-6.03, -3.48, 12.85], [-2.01, 5.81, 15.95], [-8.04, -2.32, 17.22], [-8.04, -2.32, 20.01], [-2.01, 5.81, 21.28], [-8.04, -2.32, 24.38], [-2.01, 3.48, 25.66], [-4.03, 6.91, 28.41], [-7.96, -2.27, 29.8], [-8.04, -6.96, 7.51], [-2.01, -1.15, 8.78], [-2.01, -1.16, 11.58], [-8.04, 0.0, 12.85], [-2.01, -1.16, 15.95], [-2.01, 8.13, 17.22], [-2.01, 8.13, 20.01], [-2.01, -1.16, 21.28], [-2.01, 8.13, 24.38], [-4.03, 6.96, 25.63], [-4.03, -0.0, 28.48], [-1.98, 8.14, 29.55], [-7.54, -3.68, 42.83], [-6.93, 5.86, 42.82], [-5.45, -1.87, 42.82], [-4.97, 7.65, 42.94], [-3.48, 7.94, 40.76], [-3.95, -1.65, 40.76], [-5.46, 6.21, 40.76], [-5.97, -3.38, 40.75], [-4.46, -3.09, 38.64], [-6.98, -2.22, 38.64], [-6.48, -4.84, 38.64], [-0.94, 3.0, 38.64], [-7.46, -3.66, 36.51], [-6.98, 5.93, 36.51], [-5.47, -1.93, 36.51], [-4.96, 7.66, 36.52], [-3.41, 7.97, 34.41], [-3.96, -1.61, 34.42], [-5.46, 6.24, 34.4], [-5.96, -3.35, 34.33], [-4.37, -3.04, 32.24], [-7.02, -2.13, 32.25], [-6.49, -4.88, 32.26], [-5.96, 4.78, 32.3], [-4.53, 5.03, 42.83], [-1.91, 4.12, 42.82], [-2.43, 6.84, 42.82], [-7.98, -1.06, 42.94], [-6.49, -0.77, 40.76], [-8.98, 0.09, 40.76], [-8.48, -2.5, 40.76], [-2.95, 5.33, 40.75], [-1.45, 5.61, 38.64], [-3.96, 6.49, 38.64], [-3.46, 3.87, 38.64], [-5.97, 4.74, 38.64], [-4.47, 5.04, 36.51], [-1.94, 4.17, 36.53], [-2.45, 6.78, 36.53], [-7.99, -1.05, 36.52], [-6.49, -0.75, 34.39], [-8.98, 0.15, 34.39], [-8.47, -2.5, 34.42], [-2.94, 5.34, 34.41], [-1.36, 5.67, 32.37], [-3.97, 6.56, 32.36], [-3.46, 3.89, 32.26], [-0.93, 3.04, 32.3], [-8.55, 1.54, 42.83], [-5.93, 0.63, 42.82], [-6.45, 3.35, 42.82], [-3.96, 2.42, 42.94], [-2.47, 2.71, 40.76], [-4.96, 3.57, 40.76], [-4.46, 0.99, 40.76], [-6.98, 1.84, 40.75], [-5.47, 2.13, 38.64], [-7.99, 3.0, 38.64], [-7.48, 0.39, 38.64], [-1.95, 8.23, 38.64], [-8.48, 1.56, 36.52], [-5.96, 0.68, 36.51], [-6.47, 3.31, 36.53], [-3.96, 2.43, 36.52], [-2.47, 2.74, 34.37], [-4.95, 3.6, 34.38], [-4.45, 1.01, 34.38], [-6.96, 1.88, 34.4], [-5.41, 2.16, 32.28], [-8.02, 3.08, 32.34], [-7.46, 0.4, 32.32], [-4.94, -0.46, 32.3], [-3.52, -0.2, 42.83], [-2.91, 9.34, 42.82], [-1.43, 1.61, 42.82], [-8.99, 4.17, 42.94], [-7.5, 4.45, 40.76], [-7.97, -5.14, 40.76], [-9.48, 2.73, 40.76], [-1.95, 0.1, 40.75], [-0.44, 0.39, 38.64], [-2.96, 1.26, 38.64], [-2.45, -1.36, 38.64], [-4.97, -0.48, 38.64], [-3.47, -0.18, 36.53], [-2.95, 9.4, 36.53], [-1.44, 1.58, 36.52], [-8.99, 4.17, 36.52], [-7.46, 4.49, 34.42], [-7.96, -5.1, 34.4], [-9.49, 2.73, 34.39], [-1.95, 0.14, 34.42], [-0.41, 0.43, 32.34], [-2.95, 1.32, 32.26], [-2.44, -1.38, 32.38], [-1.93, 8.26, 32.23]], "largest_force_eV_per_A": 0.052}, "notes_on_the_results": {"warnings": ["The Fermi level has reached r²SCAN's own conduction band, whose carriers hold it back, so the barriers are less sure. The edges are read just behind the relaxed atoms.", "A negative barrier's size isn't reliable, since the edges were corrected after the charge had settled, and the k-mesh misses the band's extremum. It means that there is little or no barrier, and that the other is about the gap."]}, "run_times": ["structure search with the learned potential PET-MAD and D3 (180 atoms): 262 s on 16 vCPUs (AMD EPYC).", "r²SCAN+rVV10 potentials and edges of a bulk crystal in our DFT code (4 atoms): 8 s on 16 vCPUs (Intel Xeon).", "HSE06 band edges of a bulk crystal in our DFT code (4 atoms): 13 s on 16 vCPUs (AMD EPYC).", "r²SCAN+rVV10 relaxation of a slab in our DFT code, 3 runs (84 to 180 atoms): 55 to 633 s each on 16 vCPUs (AMD EPYC, Intel Xeon).", "r²SCAN+rVV10 single point of a slab in our DFT code (180 atoms): 453 s on 60 vCPUs (AMD EPYC).", "r²SCAN+rVV10 single point of a slab in our DFT code, 2 runs (84 to 96 atoms): 177 to 315 s each on 16 vCPUs (AMD EPYC)."]}